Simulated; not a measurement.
{"material": "F-43m CdS(110) on Ia-3 Y₂O₃(110)", "family": "junctions of semiconductors and insulators", "design": {"substrate": "Y2O3", "film": "CdS F-43m", "fit": 1}, "method": "One abrupt interface between two stoichiometric slabs in vacuum, at 0 K, with the film strained to the substrate. Indices are on the axes of each space group's standard setting. Each crystal was relaxed beforehand in r²SCAN+rVV10 in VASP. The learned potential PET-MAD ranked its faces and endings, and with D3 chose the arrangement, and but for magnetic metals and some other magnets set the film's thinning and inner displacements and each slab's far face, which DFT holds as they are. r²SCAN+rVV10 in our DFT code (PAW, 480 eV, dipole correction) relaxed up to 6 Å on each side of the interface, and the same atoms of each slab alone, for up to three pairs of endings. The values are those of the pair with the highest work of separation less the cost of its two cuts, which is the potential's less what the bare slabs gain in DFT. Band edges are those of the unstrained bulk crystals in HSE06, plus any spin–orbit shift from r²SCAN in VASP, lined up by the atoms' potentials in each slab's middle, and followed to the interface along any field there.", "check_against_measurements": {"summary": "The valence offsets were compared with published measurements on 103 pairs, whatever face was measured, and the conduction offsets on 40, many of them derived from measured gaps. They were 0.91 and 0.93 eV off (root mean square). Half of the valence offsets were within 0.38 eV, but 19 missed by over 1 eV, and the worst by 3.9 eV. Sorted afterwards, those with a face that is said to be made neutral by a partly filled plane, or with a warning of a field, did no better than predicting no change, and those with a gap of over 6 eV were about 1.2 eV off. The work and the dipole are unchecked. About a fifth of the library was added after this comparison: most of its magnets, ordered alloys and semimetals, every crystal of over 24 atoms, and those with Pr, Nd or a noble gas.", "properties": {"valence offset": {"bar": "missed, with a mean error in a change of 0.92 eV, against a bar of 0.35 and 1.76 for predicting no change", "least_change_taken_as_resolved": "0.95 eV"}, "conduction offset": {"bar": "missed, with a mean error in a change of 0.70 eV, against a bar of 0.35 and 1.42 for predicting no change", "least_change_taken_as_resolved": "0.95 eV"}}}, "known_limit": "Our DFT code often warns that a k-mesh, which is shifted off Γ, lacks the crystal's symmetry. For 107 bulk crystals with that warning, the HSE06 gaps were within 0.1 eV of VASP's. Its effect on the slabs is untested.", "warnings": ["Only those faces of Y₂O₃ that have small cells were tried, so it may have one of lower energy.", "Nothing tests how far the two crystals would react in time, or whether this interface could be grown. Other faces, endings or oxygen contents can give very different values."], "caution": "Some of these results are doubtful; see the notes after them.", "substrate": {"formula": "Y2O3", "space_group": "Ia-3", "lattice_lengths_A": [10.585, 10.585, 10.585], "face": "(110)", "cells_in_the_ending": 1, "outer_planes_before_relaxing": "YO₃, Y₃O₂ at 0.4 Å, O at 0.6 Å, Y₃O₃ at 2.1 Å", "on_the_relaxed_bare_face": "each element's outermost atom lies at a depth of 0.0 Å for O and 0.2 Å for Y", "hse06_gap_eV": 5.68, "r2scan_rvv10_gap_without_spin_orbit_coupling_eV": 4.61, "spin_orbit_coupling_included": true, "bare_ionisation_energy_eV": 6.1, "bare_electron_affinity_eV": 0.42}, "film": {"formula": "CdS", "space_group": "F-43m", "lattice_lengths_A": [5.862, 5.862, 5.862], "face": "(110)", "cells_in_the_ending": 1, "outer_planes_before_relaxing": "CdS, CdS at 2.1 Å", "on_the_relaxed_bare_face": "each element's outermost atom lies at a depth of 0.0 Å for S and 0.6 Å for Cd", "note": "The lattice lengths are the unstrained crystal's, and the bare levels the strained film's.", "hse06_gap_eV": 2.11, "r2scan_rvv10_gap_without_spin_orbit_coupling_eV": 1.5, "spin_orbit_coupling_included": true, "bare_ionisation_energy_eV": 6.68, "bare_electron_affinity_eV": 4.57}, "fit": "6 cells of CdS(110) on 2 of Y₂O₃(110), with [1-1-1] along [001], in 158.5 Å² and 332 atoms; the film is strained by +4.2% and +4.2% in the plane and −4.1% along its normal", "values": {"valence_offset_eV": 1.11, "conduction_offset_eV": -2.46, "work_of_separation_J_per_m2": 0.73, "shortest_distance_across_A": 2.17, "interface_dipole_eV": 1.69, "alignment": "straddling (type I), with the lower conduction edge in CdS and the higher valence edge in CdS"}, "standard_errors": {"work_of_separation_J_per_m2": 0.01, "valence_offset_eV": 0.28, "conduction_offset_eV": 0.28, "interface_dipole_eV": 0.2, "shortest_distance_across_A": 0.02}, "definitions": {"valence_offset_eV": "The film's valence edge less the substrate's.", "conduction_offset_eV": "The film's conduction edge less the substrate's.", "work_of_separation_J_per_m2": "The energy to part the interface into two relaxed slabs, with the film still strained.", "shortest_distance_across_A": "The shortest distance between an atom of the substrate and one of the film.", "interface_dipole_eV": "How far joining raises the film's levels against the substrate's, from where a common vacuum level puts them.", "standard_errors": "Rough allowances for tied endings, a field in a slab, charge in r²SCAN's bands or a semimetal's gap on the k-mesh. They aren't statistical, and leave out the method's own error."}, "search": ["the learned potential PET-MAD, with D3's dispersion, relaxed 64 placings of 2 pairs of endings, and has a work of separation of 0.79 J/m² for this one", "Y₂O₃ ends, before relaxing and in one cell of its face, in YO₃, Y₃O₂ at 0.4 Å, O at 0.6 Å, Y₃O₃ at 2.1 Å", "CdS ends, before relaxing and in one cell of its face, in CdS, CdS at 2.1 Å"], "other_endings": ["in the same DFT with Y₂O₃ ending in Y₃O₃, YO₃ at 0.4 Å, YO₃ at 1.9 Å, Y₃O₂ at 2.2 Å, which ranks 0.01 J/m² behind: valence offset +0.54 eV, conduction offset −3.03 eV, dipole +1.30 eV and work of separation 0.72 J/m², with a bare ionisation energy of 5.92 eV for Y₂O₃ and Cd–O nearest across (its joined cell's furthest atom, of Cd, moved 1.10 Å)", "another pair of endings ties with the first, in this ranking or in the potential's alone, so its values could have come first"], "bonding": "shortest distance across 2.17 Å (Cd–O, the film's atom first); contacts within 1.17 times their covalent radii and 0.7 Å of both atoms' shortest: Cd–O 3.8 per nm² at 2.17–2.32 Å, S–Y 5.0 per nm² at 2.78–3.42 Å, Cd–Y 0.6 per nm² at 3.52 Å", "structure": {"cell_A": [[6.111, 8.643, 0.0], [-12.223, 8.643, 0.0], [0.0, 0.0, 53.76]], "symbols": "Y O O O Y Y O O O Y O Y O O Y Y O O Y O Y O O O Y Y O O O Y O Y O O Y Y O O Y O Y O O O Y Y O O O Y O Y O O Y Y O O Y O Y O O O Y Y O O O Y O Y O O Y Y O O Y O Y O O O Y Y O O O Y O Y O O Y Y O O Y O Y O O O Y Y O O O Y O Y O O Y Y O O Y O Y O O O Y Y O O O Y O Y O O Y Y O O Y O Y O O O Y Y O O O Y O Y O O Y Y O O Y O Y O O O Y Y O O O Y O Y O O Y Y O O Y O Y O O O Y Y O O O Y O Y O O Y Y O O Y O Cd S Cd S Cd S Cd S Cd S Cd S Cd S Cd S Cd S Cd S Cd S Cd S Cd S Cd S Cd S Cd S Cd S Cd S Cd S Cd S Cd S Cd S Cd S Cd S Cd S Cd S Cd S Cd S Cd S Cd S Cd S Cd S Cd S Cd S Cd S Cd S Cd S Cd S Cd S Cd S Cd S Cd S Cd S Cd S Cd S Cd S Cd S Cd S Cd S Cd S Cd S Cd S Cd S Cd S Cd S Cd S Cd S Cd S Cd S Cd S Cd S Cd S Cd S Cd S Cd S Cd S", "substrate_atoms": 200, "positions_from_the_learned_potential_A": [[1.74, 5.12, 7.44], [5.42, 8.01, 7.4], [-7.07, 9.47, 7.39], [-8.3, 13.78, 7.48], [-7.84, 11.57, 7.64], [-1.75, 7.26, 7.65], [-5.73, 11.91, 7.79], [2.05, 3.07, 7.72], [-0.43, 5.52, 7.6], [-4.92, 9.83, 7.81], [-0.76, 8.55, 9.02], [4.39, 6.61, 9.02], [2.04, 6.4, 9.15], [-0.49, 2.27, 9.3], [-1.5, 4.28, 9.27], [-7.67, 8.62, 9.33], [-5.62, 14.97, 9.42], [-8.2, 10.82, 9.66], [-10.54, 10.66, 9.62], [-5.43, 8.74, 9.67], [-1.33, 7.4, 11.03], [-5.63, 11.89, 11.08], [-8.16, 14.25, 11.06], [-0.47, 5.26, 11.16], [1.73, 5.68, 11.26], [-4.4, 10.01, 11.24], [2.05, 3.47, 11.33], [0.84, 7.84, 11.4], [-11.37, 9.43, 11.42], [-7.83, 12.04, 11.48], [3.92, 8.64, 12.79], [-4.78, 13.1, 12.87], [-2.33, 6.71, 12.87], [-8.44, 10.48, 13.03], [-7.64, 15.12, 13.11], [1.53, 2.16, 13.11], [-0.73, 2.48, 13.19], [2.33, 6.25, 13.35], [1.73, 8.5, 13.35], [-6.97, 12.97, 13.43], [-4.38, 9.58, 14.74], [2.19, 3.52, 14.82], [-0.86, 5.12, 14.83], [-11.23, 9.5, 14.9], [-1.73, 7.28, 14.98], [-7.84, 11.6, 14.98], [0.47, 7.7, 15.07], [5.12, 7.38, 15.14], [-6.58, 9.72, 15.15], [1.33, 5.54, 15.23], [-6.84, 12.87, 16.53], [1.33, 2.3, 16.61], [-4.05, 10.76, 16.62], [2.58, 6.62, 16.77], [-7.64, 8.64, 16.85], [-1.53, 4.32, 16.85], [-8.69, 10.66, 16.94], [-2.06, 6.52, 17.09], [-7.44, 14.98, 17.1], [0.73, 4.41, 17.17], [-7.44, 11.74, 18.48], [0.47, 7.56, 18.56], [-11.23, 9.91, 18.57], [-6.58, 9.58, 18.64], [-4.38, 10.0, 18.73], [1.73, 5.68, 18.73], [5.12, 7.79, 18.81], [-5.25, 12.16, 18.88], [-8.31, 13.77, 18.89], [-1.73, 7.7, 18.97], [0.88, 4.32, 20.31], [-7.83, 8.8, 20.38], [-8.45, 11.06, 20.39], [-5.39, 14.82, 20.53], [-10.68, 10.79, 20.63], [-7.63, 15.11, 20.61], [2.33, 6.8, 20.71], [-3.76, 10.6, 20.82], [-1.31, 4.19, 20.8], [-10.02, 8.64, 20.93], [1.75, 5.26, 22.3], [5.24, 7.8, 22.38], [-6.93, 9.5, 22.33], [-8.19, 13.86, 22.45], [-7.86, 11.61, 22.57], [-1.78, 7.3, 22.51], [-5.6, 12.05, 22.57], [2.0, 3.05, 22.7], [-0.45, 5.44, 22.64], [-4.74, 9.9, 22.72], [-0.76, 8.8, 23.69], [4.41, 6.68, 24.11], [2.08, 6.43, 24.25], [-0.51, 2.24, 24.21], [-4.58, 12.95, 24.21], [-7.6, 8.7, 24.36], [-5.68, 14.87, 24.41], [-8.28, 10.84, 24.55], [-10.43, 10.61, 24.68], [-5.25, 8.81, 24.53], [-1.32, 13.77, 7.44], [-3.74, 8.01, 7.4], [2.1, 9.47, 7.39], [-5.24, 5.14, 7.48], [1.32, 11.57, 7.64], [-4.81, 15.91, 7.65], [-2.68, 3.27, 7.79], [-1.01, 11.71, 7.72], [-3.49, 14.17, 7.6], [4.25, 9.83, 7.81], [-9.92, 8.55, 9.02], [-4.77, 6.61, 9.02], [-7.13, 6.4, 9.15], [-3.55, 10.91, 9.3], [-4.55, 12.93, 9.27], [1.5, 8.62, 9.33], [-2.56, 6.33, 9.42], [0.96, 10.82, 9.66], [-1.37, 10.66, 9.62], [3.74, 8.74, 9.67], [-4.38, 16.05, 11.03], [-2.57, 3.25, 11.08], [-5.1, 5.61, 11.06], [-3.53, 13.9, 11.16], [-7.44, 5.68, 11.26], [-1.35, 1.37, 11.24], [-1.0, 12.11, 11.33], [-8.33, 7.84, 11.4], [-2.21, 9.43, 11.42], [-4.77, 3.39, 11.48], [-5.25, 8.64, 12.79], [-1.73, 4.46, 12.87], [-5.38, 15.36, 12.87], [0.73, 10.48, 13.03], [-4.58, 6.48, 13.11], [-1.53, 10.8, 13.11], [-3.78, 11.13, 13.19], [-6.84, 6.25, 13.35], [-7.44, 8.5, 13.35], [-3.92, 4.33, 13.43], [-1.33, 0.94, 14.74], [-0.86, 12.16, 14.82], [-3.92, 13.77, 14.83], [-2.06, 9.5, 14.9], [-4.78, 15.92, 14.98], [1.33, 11.6, 14.98], [-8.69, 7.7, 15.07], [-4.05, 7.38, 15.14], [2.58, 9.72, 15.15], [-7.84, 5.54, 15.23], [-3.78, 4.23, 16.53], [-1.73, 10.94, 16.61], [-0.99, 2.12, 16.62], [-6.58, 6.62, 16.77], [1.53, 8.64, 16.85], [-4.58, 12.96, 16.85], [0.47, 10.66, 16.94], [-5.12, 15.17, 17.09], [-4.38, 6.34, 17.1], [-2.33, 13.05, 17.17], [-4.38, 3.1, 18.48], [-8.69, 7.56, 18.56], [-2.06, 9.91, 18.57], [2.58, 9.58, 18.64], [-1.33, 1.36, 18.73], [-7.44, 5.68, 18.73], [-4.05, 7.79, 18.81], [-2.19, 3.52, 18.88], [-5.25, 5.13, 18.89], [-4.78, 16.35, 18.97], [-2.2, 12.97, 20.27], [1.31, 8.78, 20.34], [0.73, 11.04, 20.36], [-2.32, 6.15, 20.51], [-1.52, 10.8, 20.6], [-4.58, 6.48, 20.56], [-6.83, 6.82, 20.64], [-0.73, 1.91, 20.82], [-4.37, 12.86, 20.8], [-0.88, 8.63, 20.86], [-7.42, 5.32, 22.24], [-3.95, 7.85, 22.25], [2.19, 9.45, 22.26], [-5.12, 5.18, 22.32], [1.36, 11.65, 22.46], [-4.74, 15.97, 22.6], [-2.53, 3.39, 22.52], [-0.98, 11.72, 22.65], [-3.53, 14.06, 22.64], [4.38, 9.85, 22.7], [-9.87, 8.65, 24.03], [-4.82, 6.72, 23.97], [-7.05, 6.65, 23.87], [-3.45, 11.04, 24.39], [-1.46, 4.39, 24.2], [1.43, 8.63, 24.18], [-2.75, 6.09, 24.27], [1.11, 10.84, 24.53], [-1.25, 10.69, 24.51], [3.63, 8.71, 24.61], [0.89, 10.43, 45.78], [-0.19, 8.27, 46.37], [-1.77, 8.28, 44.41], [-3.19, 10.44, 44.29], [1.3, 10.45, 42.27], [-0.13, 8.29, 42.35], [-1.72, 8.3, 40.35], [-3.15, 10.46, 40.35], [1.34, 10.46, 38.36], [-0.1, 8.3, 38.36], [-1.72, 8.3, 36.37], [-3.15, 10.46, 36.37], [1.34, 10.46, 34.39], [-0.1, 8.3, 34.39], [-1.72, 8.3, 32.4], [-3.15, 10.46, 32.4], [1.31, 10.47, 30.45], [-0.06, 8.3, 30.42], [-1.69, 8.3, 28.43], [-3.21, 10.36, 28.31], [1.23, 10.94, 26.78], [0.18, 8.55, 26.74], [-5.23, 14.75, 45.78], [-6.31, 12.59, 46.37], [-7.88, 12.6, 44.41], [2.92, 6.12, 44.29], [-4.81, 14.77, 42.27], [-6.24, 12.61, 42.35], [-7.83, 12.62, 40.35], [2.96, 6.14, 40.35], [-4.77, 14.79, 38.36], [-6.21, 12.62, 38.36], [-7.83, 12.62, 36.37], [2.96, 6.14, 36.37], [-4.77, 14.79, 34.39], [-6.21, 12.62, 34.39], [-7.83, 12.62, 32.4], [2.96, 6.14, 32.4], [-4.84, 14.75, 30.49], [-6.21, 12.58, 30.43], [-7.75, 12.47, 28.38], [3.13, 6.16, 28.31], [-5.2, 14.95, 26.68], [-6.01, 12.51, 26.51], [0.89, 6.11, 45.78], [-0.19, 3.95, 46.37], [-1.77, 3.96, 44.41], [-3.19, 6.12, 44.29], [1.3, 6.13, 42.27], [-0.13, 3.97, 42.35], [-1.72, 3.98, 40.35], [-3.15, 6.14, 40.35], [1.34, 6.14, 38.36], [-0.1, 3.98, 38.36], [-1.72, 3.98, 36.37], [-3.15, 6.14, 36.37], [1.34, 6.14, 34.39], [-0.1, 3.98, 34.39], [-1.72, 3.98, 32.4], [-3.15, 6.14, 32.4], [1.46, 6.18, 30.32], [-0.05, 4.08, 30.47], [-1.52, 4.22, 28.43], [-3.19, 6.18, 28.45], [1.4, 6.27, 26.44], [0.08, 4.18, 26.48], [-5.23, 10.43, 45.78], [-6.31, 8.27, 46.37], [-7.88, 8.28, 44.41], [-9.3, 10.44, 44.29], [-4.81, 10.45, 42.27], [-6.24, 8.29, 42.35], [-7.83, 8.3, 40.35], [-9.26, 10.46, 40.35], [-4.77, 10.46, 38.36], [-6.21, 8.3, 38.36], [-7.83, 8.3, 36.37], [-9.26, 10.46, 36.37], [-4.77, 10.46, 34.39], [-6.21, 8.3, 34.39], [-7.83, 8.3, 32.4], [-9.26, 10.46, 32.4], [-4.78, 10.42, 30.38], [-6.23, 8.29, 30.47], [-8.24, 8.45, 28.76], [-9.39, 10.61, 28.24], [-4.8, 10.15, 26.27], [-6.57, 8.32, 26.95], [0.89, 1.79, 45.78], [-6.31, 16.91, 46.37], [4.34, 8.28, 44.41], [2.92, 10.44, 44.29], [-10.92, 10.45, 42.27], [-6.24, 16.93, 42.35], [4.39, 8.3, 40.35], [2.96, 10.46, 40.35], [-10.89, 10.46, 38.36], [-6.21, 16.95, 38.36], [4.39, 8.3, 36.37], [2.96, 10.46, 36.37], [-10.89, 10.46, 34.39], [-6.21, 16.95, 34.39], [4.39, 8.3, 32.4], [2.96, 10.46, 32.4], [-10.81, 10.57, 30.31], [-6.11, 17.01, 30.58], [4.57, 8.21, 28.61], [3.23, 10.62, 28.25], [-1.47, 1.38, 26.03], [-11.86, 8.68, 26.98], [-5.23, 6.11, 45.78], [-0.19, 12.59, 46.37], [-1.77, 12.6, 44.41], [-3.19, 14.76, 44.29], [-4.81, 6.13, 42.27], [-0.13, 12.61, 42.35], [-1.72, 12.62, 40.35], [-3.15, 14.78, 40.35], [-4.77, 6.14, 38.36], [-0.1, 12.62, 38.36], [-1.72, 12.62, 36.37], [-3.15, 14.78, 36.37], [-4.77, 6.14, 34.39], [-0.1, 12.62, 34.39], [-1.72, 12.62, 32.4], [-3.15, 14.78, 32.4], [-4.82, 6.14, 30.53], [-0.13, 12.61, 30.32], [-2.0, 12.61, 28.47], [-3.31, 14.8, 28.45], [-5.44, 6.2, 27.36], [-0.44, 12.8, 26.44]], "relaxed_positions_A": [[1.74, 5.12, 7.44], [5.42, 8.01, 7.4], [-7.07, 9.47, 7.39], [-8.3, 13.78, 7.48], [-7.84, 11.57, 7.64], [-1.75, 7.26, 7.65], [-5.73, 11.91, 7.79], [2.05, 3.07, 7.72], [-0.43, 5.52, 7.6], [-4.92, 9.83, 7.81], [-0.76, 8.55, 9.02], [4.39, 6.61, 9.02], [2.04, 6.4, 9.15], [-0.49, 2.27, 9.3], [-1.5, 4.28, 9.27], [-7.67, 8.62, 9.33], [-5.62, 14.97, 9.42], [-8.2, 10.82, 9.66], [-10.54, 10.66, 9.62], [-5.43, 8.74, 9.67], [-1.33, 7.4, 11.03], [-5.63, 11.89, 11.08], [-8.16, 14.25, 11.06], [-0.47, 5.26, 11.16], [1.73, 5.68, 11.26], [-4.4, 10.01, 11.24], [2.05, 3.47, 11.33], [0.84, 7.84, 11.4], [-11.37, 9.43, 11.42], [-7.83, 12.04, 11.48], [3.92, 8.64, 12.79], [-4.78, 13.1, 12.87], [-2.33, 6.71, 12.87], [-8.44, 10.48, 13.03], [-7.64, 15.12, 13.11], [1.53, 2.16, 13.11], [-0.73, 2.48, 13.19], [2.33, 6.25, 13.35], [1.73, 8.5, 13.35], [-6.97, 12.97, 13.43], [-4.38, 9.58, 14.74], [2.19, 3.52, 14.82], [-0.86, 5.12, 14.83], [-11.23, 9.5, 14.9], [-1.73, 7.28, 14.98], [-7.84, 11.6, 14.98], [0.47, 7.7, 15.07], [5.12, 7.38, 15.14], [-6.58, 9.72, 15.15], [1.33, 5.54, 15.23], [-6.84, 12.87, 16.53], [1.33, 2.3, 16.61], [-4.05, 10.76, 16.62], [2.58, 6.62, 16.77], [-7.64, 8.64, 16.85], [-1.53, 4.32, 16.85], [-8.69, 10.66, 16.94], [-2.06, 6.52, 17.09], [-7.44, 14.98, 17.1], [0.73, 4.41, 17.17], [-7.44, 11.74, 18.48], [0.47, 7.56, 18.56], [-11.23, 9.91, 18.57], [-6.58, 9.58, 18.64], [-4.38, 10.0, 18.73], [1.73, 5.68, 18.73], [5.12, 7.79, 18.81], [-5.25, 12.16, 18.88], [-8.31, 13.77, 18.89], [-1.73, 7.7, 18.97], [0.88, 4.32, 20.31], [-7.83, 8.8, 20.38], [-8.45, 11.06, 20.38], [-5.39, 14.82, 20.54], [-10.69, 10.79, 20.62], [-7.63, 15.11, 20.6], [2.33, 6.8, 20.71], [-3.76, 10.61, 20.82], [-1.31, 4.19, 20.8], [-10.03, 8.64, 20.93], [1.75, 5.26, 22.28], [5.23, 7.8, 22.37], [-6.94, 9.51, 22.32], [-8.19, 13.85, 22.44], [-7.86, 11.61, 22.55], [-1.78, 7.29, 22.5], [-5.61, 12.05, 22.57], [2.01, 3.05, 22.69], [-0.45, 5.43, 22.65], [-4.75, 9.9, 22.71], [-0.76, 8.8, 23.68], [4.4, 6.68, 24.09], [2.08, 6.42, 24.25], [-0.51, 2.24, 24.19], [-4.57, 12.96, 24.2], [-7.61, 8.7, 24.35], [-5.69, 14.86, 24.41], [-8.28, 10.85, 24.54], [-10.43, 10.61, 24.65], [-5.26, 8.82, 24.52], [-1.32, 13.77, 7.44], [-3.74, 8.01, 7.4], [2.1, 9.47, 7.39], [-5.24, 5.14, 7.48], [1.32, 11.57, 7.64], [-4.81, 15.91, 7.65], [-2.68, 3.27, 7.79], [-1.01, 11.71, 7.72], [-3.49, 14.17, 7.6], [4.25, 9.83, 7.81], [-9.92, 8.55, 9.02], [-4.77, 6.61, 9.02], [-7.13, 6.4, 9.15], [-3.55, 10.91, 9.3], [-4.55, 12.93, 9.27], [1.5, 8.62, 9.33], [-2.56, 6.33, 9.42], [0.96, 10.82, 9.66], [-1.37, 10.66, 9.62], [3.74, 8.74, 9.67], [-4.38, 16.05, 11.03], [-2.57, 3.25, 11.08], [-5.1, 5.61, 11.06], [-3.53, 13.9, 11.16], [-7.44, 5.68, 11.26], [-1.35, 1.37, 11.24], [-1.0, 12.11, 11.33], [-8.33, 7.84, 11.4], [-2.21, 9.43, 11.42], [-4.77, 3.39, 11.48], [-5.25, 8.64, 12.79], [-1.73, 4.46, 12.87], [-5.38, 15.36, 12.87], [0.73, 10.48, 13.03], [-4.58, 6.48, 13.11], [-1.53, 10.8, 13.11], [-3.78, 11.13, 13.19], [-6.84, 6.25, 13.35], [-7.44, 8.5, 13.35], [-3.92, 4.33, 13.43], [-1.33, 0.94, 14.74], [-0.86, 12.16, 14.82], [-3.92, 13.77, 14.83], [-2.06, 9.5, 14.9], [-4.78, 15.92, 14.98], [1.33, 11.6, 14.98], [-8.69, 7.7, 15.07], [-4.05, 7.38, 15.14], [2.58, 9.72, 15.15], [-7.84, 5.54, 15.23], [-3.78, 4.23, 16.53], [-1.73, 10.94, 16.61], [-0.99, 2.12, 16.62], [-6.58, 6.62, 16.77], [1.53, 8.64, 16.85], [-4.58, 12.96, 16.85], [0.47, 10.66, 16.94], [-5.12, 15.17, 17.09], [-4.38, 6.34, 17.1], [-2.33, 13.05, 17.17], [-4.38, 3.1, 18.48], [-8.69, 7.56, 18.56], [-2.06, 9.91, 18.57], [2.58, 9.58, 18.64], [-1.33, 1.36, 18.73], [-7.44, 5.68, 18.73], [-4.05, 7.79, 18.81], [-2.19, 3.52, 18.88], [-5.25, 5.13, 18.89], [-4.78, 16.35, 18.97], [-2.2, 12.97, 20.27], [1.3, 8.78, 20.33], [0.72, 11.04, 20.36], [-2.32, 6.15, 20.51], [-1.52, 10.8, 20.6], [-4.59, 6.48, 20.56], [-6.83, 6.82, 20.64], [-0.73, 1.92, 20.82], [-4.37, 12.86, 20.8], [-0.88, 8.63, 20.86], [-7.42, 5.32, 22.23], [-3.95, 7.85, 22.25], [2.19, 9.45, 22.26], [-5.12, 5.18, 22.32], [1.35, 11.64, 22.46], [-4.74, 15.97, 22.58], [-2.54, 3.39, 22.53], [-0.98, 11.72, 22.65], [-3.53, 14.05, 22.64], [4.37, 9.86, 22.68], [-9.87, 8.66, 24.0], [-4.82, 6.73, 23.97], [-7.05, 6.65, 23.87], [-3.46, 11.04, 24.39], [-1.48, 4.39, 24.2], [1.43, 8.62, 24.16], [-2.76, 6.09, 24.25], [1.1, 10.82, 24.53], [-1.26, 10.68, 24.5], [3.63, 8.71, 24.6], [0.89, 10.44, 45.81], [-0.19, 8.28, 46.4], [-1.77, 8.29, 44.44], [-3.18, 10.45, 44.32], [1.31, 10.46, 42.3], [-0.12, 8.3, 42.38], [-1.71, 8.31, 40.38], [-3.15, 10.47, 40.38], [1.34, 10.47, 38.39], [-0.09, 8.31, 38.39], [-1.71, 8.31, 36.4], [-3.15, 10.47, 36.4], [1.34, 10.47, 34.42], [-0.09, 8.31, 34.41], [-1.71, 8.31, 32.43], [-3.15, 10.47, 32.43], [1.35, 10.47, 30.44], [-0.04, 8.31, 30.46], [-1.69, 8.3, 28.46], [-3.2, 10.35, 28.33], [1.23, 10.89, 26.77], [0.17, 8.52, 26.74], [-5.22, 14.76, 45.81], [-6.3, 12.6, 46.4], [-7.88, 12.61, 44.44], [2.93, 6.13, 44.32], [-4.81, 14.78, 42.3], [-6.24, 12.62, 42.38], [-7.83, 12.63, 40.38], [2.96, 6.15, 40.38], [-4.77, 14.79, 38.39], [-6.2, 12.63, 38.39], [-7.83, 12.63, 36.4], [2.96, 6.15, 36.4], [-4.77, 14.79, 34.42], [-6.2, 12.63, 34.41], [-7.83, 12.63, 32.43], [2.96, 6.15, 32.43], [-4.82, 14.75, 30.49], [-6.19, 12.59, 30.47], [-7.73, 12.47, 28.41], [3.13, 6.15, 28.33], [-5.21, 14.95, 26.68], [-5.98, 12.51, 26.55], [0.89, 6.12, 45.81], [-0.19, 3.96, 46.4], [-1.77, 3.96, 44.44], [-3.18, 6.13, 44.32], [1.31, 6.14, 42.3], [-0.12, 3.98, 42.38], [-1.71, 3.99, 40.38], [-3.15, 6.15, 40.38], [1.34, 6.15, 38.39], [-0.09, 3.99, 38.39], [-1.71, 3.99, 36.4], [-3.15, 6.15, 36.4], [1.34, 6.15, 34.42], [-0.09, 3.99, 34.41], [-1.71, 3.99, 32.43], [-3.15, 6.15, 32.43], [1.47, 6.18, 30.35], [-0.04, 4.08, 30.5], [-1.52, 4.19, 28.45], [-3.18, 6.16, 28.46], [1.39, 6.24, 26.43], [0.08, 4.13, 26.5], [-5.22, 10.44, 45.81], [-6.3, 8.28, 46.4], [-7.88, 8.29, 44.44], [-9.3, 10.45, 44.32], [-4.81, 10.46, 42.3], [-6.24, 8.3, 42.38], [-7.83, 8.31, 40.38], [-9.26, 10.47, 40.38], [-4.77, 10.47, 38.39], [-6.2, 8.31, 38.39], [-7.83, 8.31, 36.4], [-9.26, 10.47, 36.4], [-4.77, 10.47, 34.42], [-6.2, 8.31, 34.41], [-7.83, 8.31, 32.43], [-9.26, 10.47, 32.43], [-4.78, 10.42, 30.4], [-6.22, 8.28, 30.5], [-8.22, 8.45, 28.78], [-9.37, 10.61, 28.3], [-4.8, 10.14, 26.27], [-6.56, 8.3, 26.96], [0.89, 1.8, 45.81], [-6.3, 16.92, 46.4], [4.35, 8.29, 44.44], [2.93, 10.45, 44.32], [-10.92, 10.46, 42.3], [-6.24, 16.94, 42.38], [4.4, 8.31, 40.38], [2.96, 10.47, 40.38], [-10.88, 10.47, 38.39], [-6.2, 16.95, 38.39], [4.4, 8.31, 36.4], [2.96, 10.47, 36.4], [-10.88, 10.47, 34.42], [-6.2, 16.95, 34.41], [4.4, 8.31, 32.43], [2.96, 10.47, 32.43], [-10.82, 10.57, 30.34], [-6.11, 17.0, 30.61], [4.57, 8.21, 28.63], [3.21, 10.6, 28.28], [-1.43, 1.35, 26.01], [-11.83, 8.68, 27.03], [-5.22, 6.12, 45.81], [-0.19, 12.6, 46.4], [-1.77, 12.61, 44.44], [-3.18, 14.77, 44.32], [-4.81, 6.14, 42.3], [-0.12, 12.62, 42.38], [-1.71, 12.63, 40.38], [-3.15, 14.79, 40.38], [-4.77, 6.15, 38.39], [-0.09, 12.63, 38.39], [-1.71, 12.63, 36.4], [-3.15, 14.79, 36.4], [-4.77, 6.15, 34.42], [-0.09, 12.63, 34.41], [-1.71, 12.63, 32.43], [-3.15, 14.79, 32.43], [-4.8, 6.14, 30.54], [-0.12, 12.61, 30.36], [-1.99, 12.6, 28.51], [-3.3, 14.8, 28.46], [-5.46, 6.18, 27.38], [-0.43, 12.76, 26.47]], "largest_force_eV_per_A": 0.049}, "notes_on_the_results": {"warnings": ["The joined cell has rearranged, moving an atom of Cd in CdS by 2.8 Å, and another search could end elsewhere."]}, "run_times": ["structure search with the learned potential PET-MAD and D3 (332 atoms): 954 s on 16 vCPUs (AMD EPYC).", "r²SCAN+rVV10 potentials and edges of a bulk crystal in our DFT code, 2 runs (2 to 40 atoms): 9 to 13 s each on 16 vCPUs (AMD EPYC, Intel Xeon).", "HSE06 band edges of a bulk crystal in our DFT code (40 atoms): 12 s on 60 vCPUs (AMD EPYC).", "HSE06 band edges of a bulk crystal in our DFT code (2 atoms): 7 s on 16 vCPUs (Intel Xeon).", "r²SCAN+rVV10 relaxation of a slab in our DFT code, 2 runs (332 atoms): 663 to 1,212 s each on 60 vCPUs (AMD EPYC, Intel Xeon).", "r²SCAN+rVV10 single point of a slab in our DFT code, 2 runs (332 atoms): 302 to 400 s each on 60 vCPUs (Intel Xeon).", "r²SCAN+rVV10 relaxation of a slab in our DFT code, 3 runs (132 to 200 atoms): 127 to 247 s each on 16 vCPUs (AMD EPYC).", "r²SCAN+rVV10 single point of a slab in our DFT code, 3 runs (132 to 200 atoms): 116 to 159 s each on 16 vCPUs (AMD EPYC, Intel Xeon)."]}